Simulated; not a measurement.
{"formula": "TiNb10", "space_group": "C2/m", "property": "plasma frequency and Fermi velocity", "method": {"name": "r²SCAN", "program": "The DFT code and BoltzTraP2 26.3.1", "known_error": "In our tests on 28 metals, its plasma frequencies missed the measured ones by 13% in the median and were mostly too high, most of all in the magnets Fe and FeSn, at 1.7 and 2.6 times the measured."}, "notes": ["The sums over the Fermi surface are at 300 K, without spin–orbit coupling. The plasma frequency is Drude's, unscreened. All electrons are taken to have one mean free path λ, which isn't calculated. Correlations that make electrons heavier are left out."], "caution": "Some of these results are doubtful; see the notes after them.", "values": {"plasma_frequency_eV": 5.38, "rms_fermi_velocity_1e5_m_per_s": 3.74, "resistivity_times_mean_free_path_1e-16_ohm_m2": 7.05, "lowest_plasma_frequency_eV": 5.28, "highest_plasma_frequency_eV": 5.51, "resistivity_times_mean_free_path_along_best_axis_1e-16_ohm_m2": 6.85, "resistivity_times_mean_free_path_along_worst_axis_1e-16_ohm_m2": 7.39}, "structure": {"cell": {"a": 13.696, "b": 4.682, "c": 7.126, "beta": 120.28}, "sites": [["Ti", "2a", 0, 0, 0], ["Nb", "4i", 0.093, 0, 0.4591], ["Nb", "4i", 0.1812, 0, 0.9088], ["Nb", "4i", 0.2703, 0, 0.3574], ["Nb", "4i", 0.3628, 0, 0.8165], ["Nb", "4i", 0.4565, 0, 0.2695]], "relaxed_in": "r²SCAN", "starting_structure": "a guess, made by putting other elements into another crystal's structure, and relaxing or resizing it with learned potentials"}, "ground_state": {"method": "r²SCAN", "program": "dft", "energy_above_hull_meV_per_atom": 12, "magnetic_order": "none"}, "notes_on_the_results": {"notes": ["The plasma frequency is 5.51 eV at 4° from c, 5.35 along b and 5.28 at 4° from the normal to the bc plane, with a root mean square of 5.38. On their own k-mesh, these sums have 1.42 states per eV and atom at the Fermi level.", "The resistivity times λ is 6.85 × 10⁻¹⁶ Ω m² along b, 6.93 at 7° from c and 7.39 at 7° from the normal to the bc plane, with a harmonic mean of 7.05.", "A check of the slopes at some points suggests that the interpolation makes the plasma frequency about 4% too low."]}, "run_times": {"this_property": ["r²SCAN single point with band energies, 26 runs (11 atoms, 240 k-points): from 14 s (bands at 112 k-points) to 53 s (bands at 1,200 k-points) on 16 vCPUs (AMD EPYC), summing to 14 min.", "BoltzTraP2, band interpolation and Boltzmann transport, 4 runs (11 atoms, 12 bands): from 4 s (112 irreducible k-points) to 24 s (2,118 irreducible k-points) on 4 vCPUs (Intel Xeon), summing to 41 s.", "BoltzTraP2, band interpolation and Boltzmann transport, 2 runs (11 atoms, 12 bands): 92 s (6,132 irreducible k-points) and 11 min (13,208 irreducible k-points) on 32 vCPUs (AMD EPYC).", "Together these used 10 vCPU-hours."]}}